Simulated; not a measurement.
{"material": "Im-3m Nb(110) on C2/c Y₂SiO₅(20-1)", "family": "metals on semiconductors and insulators", "design": {"substrate": "Y2SiO5", "film": "Nb", "fit": 1}, "method": "One abrupt interface between two stoichiometric slabs in vacuum, at 0 K, with the film strained to the substrate. Indices are on the axes of each space group's standard setting. Each crystal was relaxed beforehand in r²SCAN+rVV10 in VASP. The learned potential PET-MAD ranked its faces and endings, and with D3 chose the arrangement, and but for magnetic metals and some other magnets set the film's thinning and inner displacements and each slab's far face, which DFT holds as they are. r²SCAN+rVV10 in our DFT code (PAW, 480 eV, dipole correction) relaxed up to 6 Å on each side of the interface, and the same atoms of each slab alone, for up to three pairs of endings. The values are those of the pair with the highest work of separation less the cost of its two cuts, which is the potential's less what the bare slabs gain in DFT. Band edges are those of the unstrained bulk crystals in HSE06, plus any spin–orbit shift from r²SCAN in VASP, lined up by the atoms' potentials in each slab's middle, and followed to the interface along any field there.", "check_against_measurements": {"summary": "The barriers were compared with published measurements on 249 pairs, whatever face was measured and with a pair's two barriers related by its measured gap, and were 0.45 eV off for electrons and 0.53 for holes (root mean square), with the largest misses on wide gaps. Their differences between two substrates under one metal beat predicting none, though for electrons only narrowly without the gaps of over 5 eV, but those between two metals on one substrate didn't: they were 0.44 eV off against 0.38, though 70% of those measured at 0.2 eV or more had the right sign. The works were compared with those of 62 pairs, mostly from liquid drops on ceramics or glass and then raised by 28% (the median by which the solid metals' calculated surface energies exceed their liquids' measured surface tensions), and were 0.76 J/m² too high on average, most of all on nitrides, SiC and diamond, and their differences were worse than predicting none (1.04 against 0.54 J/m²). The dipole is unchecked. Where two metals' barriers were calculated to differ by 0.65 eV or more, the measured difference was typically a third of that, so a ranking of metals is the calculation's, and may not hold in real contacts. The 25 electron barriers that were calculated at 0.6 eV or less, with 1.5 eV or more for holes, were 0.5 eV too low on average. About a fifth of the library was added after this comparison: most of its magnets, ordered alloys and semimetals, every crystal of over 24 atoms, and those with Pr, Nd or a noble gas. Eleven electron barriers with those metals, seven of them Cr's, were then 0.77 eV off, or 0.43 without Cr on BN, which was 2.2 eV too low. Three more were stopped unfinished.", "properties": {"electron barrier": {"bar": "missed, with an error in a change of substrate of 0.63 eV, against a bar of 0.40 and 1.31 for predicting no change", "least_change_taken_as_resolved": "0.65 eV"}, "hole barrier": {"bar": "missed, with an error in a change of substrate of 0.80 eV, against a bar of 0.40 and 1.71 for predicting no change", "least_change_taken_as_resolved": "0.8 eV"}}, "failed": {"a barrier's change between two metals on one substrate": "an error of 0.44 eV, against a bar of 0.40 and 0.38 for predicting no change", "work of separation": "an error in a change of 1.04 J/m², against a bar of 0.45 and 0.54 for predicting no change"}}, "known_limit": "Against measurements of liquid metals on crystals with a gap, this method's works of separation did worse than predicting no change. They are those of ideal, clean faces, and can be many times the measured ones, above all on diamond, SiC and nitrides. Our DFT code often warns that a k-mesh, which is shifted off Γ, lacks the crystal's symmetry. For 107 bulk crystals with that warning, the HSE06 gaps were within 0.1 eV of VASP's. Its effect on the slabs is untested.", "warnings": ["Only those faces of Y₂SiO₅ that have small cells were tried, so it may have one of lower energy.", "Nothing tests how far the two crystals would react in time, or whether this interface could be grown. Other faces, endings or oxygen contents can give very different values."], "substrate": {"formula": "Y2SiO5", "space_group": "C2/c", "lattice_lengths_A": [14.412, 6.704, 10.377], "face": "(20-1)", "cells_in_the_ending": 1, "outer_planes_before_relaxing": "O, YO at 1.0 Å, YSiO₂ at 1.5 Å, O at 1.6 Å", "on_the_relaxed_bare_face": "each element's outermost atom lies at a depth of 0.0 Å for O, 0.9 Å for Y and 1.1 Å for Si", "hse06_gap_eV": 6.56, "r2scan_rvv10_gap_without_spin_orbit_coupling_eV": 5.42, "spin_orbit_coupling_included": true, "bare_ionisation_energy_eV": 7.45, "bare_electron_affinity_eV": 0.89}, "film": {"formula": "Nb", "space_group": "Im-3m", "lattice_lengths_A": [3.294, 3.294, 3.294], "face": "(110)", "cells_in_the_ending": 1, "outer_planes_before_relaxing": "Nb, Nb at 2.3 Å", "note": "The lattice lengths are the unstrained crystal's, and the bare levels the strained film's.", "bare_work_function_eV": 4.71}, "fit": "8 cells of Nb(110) on 1 of Y₂SiO₅(20-1), with [001] along [010], in 59.9 Å² and 136 atoms; the film is strained by +1.8% and −4.1% in the plane and +2.4% along its normal", "values": {"electron_barrier_eV": 2.02, "hole_barrier_eV": 4.54, "work_of_separation_J_per_m2": 1.66, "shortest_distance_across_A": 2.05, "interface_dipole_eV": 1.8}, "standard_errors": {}, "definitions": {"electron_barrier_eV": "The substrate's conduction edge less the Fermi level.", "hole_barrier_eV": "The Fermi level less the substrate's valence edge.", "work_of_separation_J_per_m2": "The energy to part the interface into two relaxed slabs, with the film still strained.", "shortest_distance_across_A": "The shortest distance between an atom of the substrate and one of the film.", "interface_dipole_eV": "How far joining raises the film's levels against the substrate's, from where a common vacuum level puts them."}, "search": ["the learned potential PET-MAD, with D3's dispersion, relaxed 32 placings, and has a work of separation of 1.72 J/m² for this one", "Y₂SiO₅ ends, before relaxing and in one cell of its face, in O, YO at 1.0 Å, YSiO₂ at 1.5 Å, O at 1.6 Å"], "other_endings": [], "bonding": "shortest distance across 2.05 Å (Nb–O, the film's atom first); contacts within 1.17 times their covalent radii and 0.7 Å of both atoms' shortest: Nb–O 6.7 per nm² at 2.05–2.29 Å, Nb–Y 8.3 per nm² at 3.15–4.04 Å", "structure": {"cell_A": [[6.704, 0.0, 0.0], [-3.352, 8.938, 0.0], [0.0, 0.0, 44.8]], "symbols": "O O Y O Si Y O O O O Y Si O Y O O O O Y O Si Y O O O O Y Si O Y O O O O Y O Si Y O O O O Y Si O Y O O O O Y O Si Y O O O O Y Si O Y O O O O Y O Si Y O O O O Y Si O Y O O O O Y O Si Y O O O O Y Si O Y O O Nb Nb Nb Nb Nb Nb Nb Nb Nb Nb Nb Nb Nb Nb Nb Nb Nb Nb Nb Nb Nb Nb Nb Nb Nb Nb Nb Nb Nb Nb Nb Nb Nb Nb Nb Nb Nb Nb Nb Nb", "substrate_atoms": 96, "positions_from_the_learned_potential_A": [[3.13, 0.92, 6.52], [0.35, 5.81, 7.07], [-1.75, 5.24, 7.46], [-1.77, 7.51, 7.48], [2.76, 1.95, 7.67], [0.36, 7.99, 7.65], [2.53, 8.72, 7.89], [3.58, 3.39, 7.55], [3.18, 6.13, 8.49], [3.43, 1.19, 9.0], [5.62, 1.94, 8.54], [3.66, 7.71, 8.47], [1.22, 2.35, 8.14], [1.45, 4.76, 8.63], [-0.76, 4.15, 9.01], [0.81, 6.86, 9.62], [-2.51, 8.21, 9.91], [-0.61, 1.83, 10.57], [1.71, 1.26, 10.72], [1.45, 3.86, 10.9], [0.59, 7.22, 11.18], [-0.81, 4.04, 11.24], [3.84, 4.97, 11.34], [-0.07, 8.68, 11.45], [3.36, 2.42, 11.8], [-0.44, 6.15, 11.83], [-2.5, 7.12, 11.92], [2.74, 3.92, 11.93], [1.94, 7.29, 12.13], [5.06, 0.92, 12.32], [0.65, 0.38, 12.53], [-0.98, 2.97, 13.19], [2.37, 4.36, 13.44], [4.0, 6.96, 14.11], [1.71, 6.41, 14.31], [5.29, 0.04, 14.51], [-0.61, 3.41, 14.7], [0.85, 0.22, 14.72], [2.91, 1.18, 14.8], [0.01, 4.91, 14.83], [-0.01, 7.56, 15.34], [0.44, 2.36, 15.37], [2.5, 3.32, 15.46], [3.96, 0.13, 15.47], [4.77, 3.5, 15.67], [-1.71, 6.06, 15.86], [2.7, 5.52, 16.07], [-2.37, 8.11, 16.73], [4.33, 0.57, 16.98], [2.7, 3.16, 17.64], [4.99, 2.62, 17.85], [-1.94, 5.18, 18.04], [-2.74, 8.55, 18.24], [2.5, 5.36, 18.25], [0.44, 6.33, 18.34], [-0.01, 1.12, 18.37], [0.01, 3.77, 18.88], [2.91, 7.5, 18.91], [0.85, 8.47, 19.0], [-0.61, 5.27, 19.01], [-1.41, 8.64, 19.21], [1.71, 2.27, 19.4], [4.0, 1.73, 19.61], [2.37, 4.32, 20.27], [-0.98, 5.71, 20.52], [0.65, 8.31, 21.18], [-1.64, 7.76, 21.39], [1.94, 1.39, 21.58], [2.74, 4.75, 21.77], [4.2, 1.55, 21.79], [-0.46, 2.54, 21.88], [3.4, 6.23, 21.94], [3.32, 8.92, 22.37], [3.75, 3.69, 22.51], [-0.88, 4.69, 22.51], [0.59, 1.48, 22.51], [1.4, 4.86, 22.7], [1.63, 7.39, 22.9], [-0.66, 6.87, 23.19], [4.38, 0.44, 23.89], [0.98, 1.92, 24.01], [-0.53, 4.53, 24.7], [1.72, 3.94, 24.82], [1.46, 6.49, 25.08], [4.04, 0.86, 25.41], [-0.82, 6.66, 25.39], [-2.87, 7.71, 25.37], [3.32, 2.33, 25.44], [3.57, 5.14, 25.65], [-0.36, 8.76, 26.12], [0.94, 0.88, 25.98], [2.83, 6.57, 25.94], [5.4, 1.06, 26.34], [5.11, 3.47, 26.27], [0.67, 3.03, 26.59], [2.46, 6.85, 27.5], [2.4, 5.25, 38.28], [0.73, 5.25, 36.01], [2.41, 5.25, 33.61], [0.74, 5.26, 31.23], [2.43, 5.19, 29.0], [0.72, 3.02, 38.28], [-0.95, 3.02, 36.01], [0.73, 3.01, 33.61], [-0.93, 2.99, 31.25], [0.76, 3.02, 28.62], [0.72, 7.49, 38.28], [-0.95, 7.48, 36.01], [0.73, 7.48, 33.61], [-0.94, 7.51, 31.23], [0.72, 7.41, 28.78], [-0.95, 5.25, 38.28], [4.08, 5.25, 36.01], [-0.95, 5.25, 33.61], [4.08, 5.29, 31.28], [-0.92, 5.32, 29.03], [4.07, 3.02, 38.28], [2.4, 3.02, 36.01], [4.08, 3.01, 33.61], [2.39, 2.99, 31.28], [4.08, 3.02, 29.2], [2.4, 0.78, 38.28], [0.73, 0.78, 36.01], [2.41, 0.78, 33.61], [0.73, 0.78, 31.16], [2.44, 0.77, 28.89], [-2.63, 7.49, 38.28], [2.4, 7.48, 36.01], [-2.62, 7.48, 33.61], [2.4, 7.51, 31.15], [-2.63, 7.53, 28.88], [5.75, 0.78, 38.28], [4.08, 0.78, 36.01], [5.76, 0.78, 33.61], [4.08, 0.74, 31.2], [5.7, 0.88, 28.7]], "relaxed_positions_A": [[3.13, 0.92, 6.52], [0.35, 5.81, 7.07], [-1.75, 5.24, 7.46], [-1.77, 7.51, 7.48], [2.76, 1.95, 7.67], [0.36, 7.99, 7.65], [2.53, 8.72, 7.89], [3.58, 3.39, 7.55], [3.18, 6.13, 8.49], [3.43, 1.19, 9.0], [5.62, 1.94, 8.54], [3.66, 7.71, 8.47], [1.22, 2.35, 8.14], [1.45, 4.76, 8.63], [-0.76, 4.15, 9.01], [0.81, 6.86, 9.62], [-2.51, 8.21, 9.91], [-0.61, 1.83, 10.57], [1.71, 1.26, 10.72], [1.45, 3.86, 10.9], [0.59, 7.22, 11.18], [-0.81, 4.04, 11.24], [3.84, 4.97, 11.34], [-0.07, 8.68, 11.45], [3.36, 2.42, 11.8], [-0.44, 6.15, 11.83], [-2.5, 7.12, 11.92], [2.74, 3.92, 11.93], [1.94, 7.29, 12.13], [5.06, 0.92, 12.32], [0.65, 0.38, 12.53], [-0.98, 2.97, 13.19], [2.37, 4.36, 13.44], [4.0, 6.96, 14.11], [1.71, 6.41, 14.31], [5.29, 0.04, 14.51], [-0.61, 3.41, 14.7], [0.85, 0.22, 14.72], [2.91, 1.18, 14.8], [0.01, 4.91, 14.83], [-0.01, 7.56, 15.34], [0.44, 2.36, 15.37], [2.5, 3.32, 15.46], [3.96, 0.13, 15.47], [4.77, 3.5, 15.67], [-1.71, 6.06, 15.86], [2.7, 5.52, 16.07], [-2.37, 8.11, 16.73], [4.33, 0.57, 16.98], [2.7, 3.16, 17.64], [4.99, 2.62, 17.85], [-1.94, 5.18, 18.04], [-2.74, 8.55, 18.24], [2.5, 5.36, 18.25], [0.44, 6.33, 18.34], [-0.01, 1.12, 18.37], [0.01, 3.77, 18.88], [2.91, 7.5, 18.91], [0.85, 8.47, 19.0], [-0.61, 5.27, 19.01], [-1.41, 8.64, 19.21], [1.71, 2.27, 19.4], [4.0, 1.73, 19.61], [2.37, 4.32, 20.27], [-0.98, 5.71, 20.52], [0.65, 8.31, 21.18], [-1.64, 7.76, 21.39], [1.94, 1.39, 21.58], [2.75, 4.76, 21.78], [4.2, 1.56, 21.79], [-0.44, 2.54, 21.83], [3.36, 6.26, 21.91], [3.34, 8.92, 22.37], [3.8, 3.71, 22.44], [-0.84, 4.67, 22.53], [0.59, 1.49, 22.52], [1.42, 4.84, 22.75], [1.64, 7.41, 22.93], [-0.66, 6.86, 23.16], [4.38, 0.5, 23.78], [0.92, 1.95, 24.03], [-0.59, 4.52, 24.74], [1.65, 3.96, 24.93], [1.38, 6.5, 25.13], [3.98, 0.92, 25.29], [-0.91, 6.68, 25.34], [-2.97, 7.72, 25.33], [3.3, 2.41, 25.34], [3.5, 5.18, 25.75], [-0.46, 8.81, 25.85], [0.85, 0.88, 26.01], [2.76, 6.62, 25.99], [5.32, 1.1, 26.22], [5.03, 3.47, 26.33], [0.62, 3.01, 26.68], [2.43, 6.95, 27.56], [2.37, 5.24, 38.44], [0.71, 5.24, 36.17], [2.38, 5.24, 33.77], [0.71, 5.23, 31.38], [2.38, 5.23, 29.06], [0.7, 3.01, 38.44], [-0.97, 3.0, 36.17], [0.71, 3.0, 33.77], [-0.95, 2.98, 31.37], [0.73, 3.05, 28.73], [0.7, 7.48, 38.44], [-0.97, 7.47, 36.17], [0.71, 7.47, 33.77], [-0.97, 7.49, 31.39], [0.67, 7.42, 28.94], [-0.98, 5.24, 38.44], [4.06, 5.24, 36.17], [-0.97, 5.24, 33.77], [4.05, 5.28, 31.41], [-0.99, 5.3, 29.14], [4.05, 3.01, 38.44], [2.38, 3.0, 36.17], [4.06, 3.0, 33.77], [2.37, 3.02, 31.39], [4.05, 3.03, 29.29], [2.37, 0.77, 38.44], [0.71, 0.77, 36.17], [2.38, 0.77, 33.77], [0.7, 0.79, 31.33], [2.41, 0.74, 29.11], [-2.65, 7.48, 38.44], [2.38, 7.47, 36.17], [-2.64, 7.47, 33.77], [2.38, 7.48, 31.33], [-2.63, 7.5, 29.0], [5.73, 0.77, 38.44], [4.06, 0.77, 36.17], [5.74, 0.77, 33.77], [4.07, 0.72, 31.38], [5.71, 0.82, 28.99]], "largest_force_eV_per_A": 0.052}, "run_times": ["structure search with the learned potential PET-MAD and D3 (136 atoms): 261 s on 16 vCPUs (Intel Xeon).", "r²SCAN+rVV10 potentials and edges of a bulk crystal in our DFT code (32 atoms): 22 s on 16 vCPUs (Intel Xeon).", "HSE06 band edges of a bulk crystal in our DFT code (32 atoms): 7 s on 60 vCPUs (AMD EPYC).", "r²SCAN+rVV10 relaxation of a slab in our DFT code, 3 runs (40 to 136 atoms): 37 to 675 s each on 16 vCPUs (Intel Xeon).", "r²SCAN+rVV10 single point of a slab in our DFT code, 3 runs (40 to 136 atoms): 51 to 247 s each on 16 vCPUs (AMD EPYC, Intel Xeon)."]}